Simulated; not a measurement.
{"material": "Pm-3m RuAl(100) on P6₃/mmc BaNiO₃(11-20)", "family": "metals on semiconductors and insulators", "design": {"substrate": "BaNiO3", "film": "RuAl", "fit": 1}, "method": "One abrupt interface between two stoichiometric slabs in vacuum, at 0 K, with the film strained to the substrate. Indices are on the axes of each space group's standard setting. Each crystal was relaxed beforehand in r²SCAN+rVV10 in VASP. The learned potential PET-MAD ranked its faces and endings, and with D3 chose the arrangement, and but for magnetic metals and some other magnets set the film's thinning and inner displacements and each slab's far face, which DFT holds as they are. r²SCAN+rVV10 in our DFT code (PAW, 480 eV, dipole correction) relaxed up to 6 Å on each side of the interface, and the same atoms of each slab alone, for up to three pairs of endings. The values are those of the pair with the highest work of separation less the cost of its two cuts, which is the potential's less what the bare slabs gain in DFT. Band edges are those of the unstrained bulk crystals in HSE06, plus any spin–orbit shift from r²SCAN in VASP, lined up by the atoms' potentials in each slab's middle, and followed to the interface along any field there.", "check_against_measurements": {"summary": "The barriers were compared with published measurements on 249 pairs, whatever face was measured and with a pair's two barriers related by its measured gap, and were 0.45 eV off for electrons and 0.53 for holes (root mean square), with the largest misses on wide gaps. Their differences between two substrates under one metal beat predicting none, though for electrons only narrowly without the gaps of over 5 eV, but those between two metals on one substrate didn't: they were 0.44 eV off against 0.38, though 70% of those measured at 0.2 eV or more had the right sign. The works were compared with those of 62 pairs, mostly from liquid drops on ceramics or glass and then raised by 28% (the median by which the solid metals' calculated surface energies exceed their liquids' measured surface tensions), and were 0.76 J/m² too high on average, most of all on nitrides, SiC and diamond, and their differences were worse than predicting none (1.04 against 0.54 J/m²). The dipole is unchecked. Where two metals' barriers were calculated to differ by 0.65 eV or more, the measured difference was typically a third of that, so a ranking of metals is the calculation's, and may not hold in real contacts. The 25 electron barriers that were calculated at 0.6 eV or less, with 1.5 eV or more for holes, were 0.5 eV too low on average. About a fifth of the library was added after this comparison: most of its magnets, ordered alloys and semimetals, every crystal of over 24 atoms, and those with Pr, Nd or a noble gas. Eleven electron barriers with those metals, seven of them Cr's, were then 0.77 eV off, or 0.43 without Cr on BN, which was 2.2 eV too low. Three more were stopped unfinished.", "properties": {"electron barrier": {"bar": "missed, with an error in a change of substrate of 0.63 eV, against a bar of 0.40 and 1.31 for predicting no change", "least_change_taken_as_resolved": "0.65 eV"}, "hole barrier": {"bar": "missed, with an error in a change of substrate of 0.80 eV, against a bar of 0.40 and 1.71 for predicting no change", "least_change_taken_as_resolved": "0.8 eV"}}, "failed": {"a barrier's change between two metals on one substrate": "an error of 0.44 eV, against a bar of 0.40 and 0.38 for predicting no change", "work of separation": "an error in a change of 1.04 J/m², against a bar of 0.45 and 0.54 for predicting no change"}}, "known_limit": "Against measurements of liquid metals on crystals with a gap, this method's works of separation did worse than predicting no change. They are those of ideal, clean faces, and can be many times the measured ones, above all on diamond, SiC and nitrides.", "warnings": ["Nothing tests how far the two crystals would react in time, or whether this interface could be grown. Other faces, endings or oxygen contents can give very different values."], "caution": "Some of these results are doubtful; see the notes after them.", "substrate": {"formula": "BaNiO3", "space_group": "P6_3/mmc", "lattice_lengths_A": [5.616, 5.616, 4.764], "face": "(11-20)", "cells_in_the_ending": 1, "outer_planes_before_relaxing": "O₂, Ba₂Ni₂O₂ at 1.2 Å, O₂ at 2.5 Å, O₂ at 2.8 Å", "on_the_relaxed_bare_face": "each element's outermost atom lies at a depth of 0.0 Å for O, 1.2 Å for Ni and 1.2 Å for Ba", "hse06_gap_eV": 3.2, "r2scan_rvv10_gap_without_spin_orbit_coupling_eV": 1.62, "spin_orbit_coupling_included": true, "bare_ionisation_energy_eV": 7.12, "bare_electron_affinity_eV": 3.93}, "film": {"formula": "RuAl", "space_group": "Pm-3m", "lattice_lengths_A": [2.979, 2.979, 2.979], "face": "(100)", "cells_in_the_ending": 1, "outer_planes_before_relaxing": "Ru, Al at 1.5 Å, Ru at 3.0 Å", "on_the_relaxed_bare_face": "each element's outermost atom lies at a depth of 0.0 Å for Ru and 1.5 Å for Al", "note": "The lattice lengths are the unstrained crystal's, and the bare levels the strained film's.", "bare_work_function_eV": 4.62}, "fit": "10 cells of RuAl(100) on 2 of BaNiO₃(11-20), with [03-1] along [0001], in 92.7 Å² and 240 atoms; the film is strained by +3.3% and +1.1% in the plane and −1.7% along its normal", "values": {"electron_barrier_eV": 0.38, "hole_barrier_eV": 2.82, "work_of_separation_J_per_m2": 3.04, "shortest_distance_across_A": 1.82, "interface_dipole_eV": 0.32}, "standard_errors": {"work_of_separation_J_per_m2": 0.03, "electron_barrier_eV": 0.2, "hole_barrier_eV": 0.2, "interface_dipole_eV": 0.65, "shortest_distance_across_A": 0.04}, "definitions": {"electron_barrier_eV": "The substrate's conduction edge less the Fermi level.", "hole_barrier_eV": "The Fermi level less the substrate's valence edge.", "work_of_separation_J_per_m2": "The energy to part the interface into two relaxed slabs, with the film still strained.", "shortest_distance_across_A": "The shortest distance between an atom of the substrate and one of the film.", "interface_dipole_eV": "How far joining raises the film's levels against the substrate's, from where a common vacuum level puts them.", "standard_errors": "Rough allowances for tied endings, a field in a slab, charge in r²SCAN's bands or a semimetal's gap on the k-mesh. They aren't statistical, and leave out the method's own error."}, "search": ["the learned potential PET-MAD, with D3's dispersion, relaxed 32 placings of 2 pairs of endings, and has a work of separation of 3.16 J/m² for this one", "BaNiO₃ ends, before relaxing and in one cell of its face, in O₂, Ba₂Ni₂O₂ at 1.2 Å, O₂ at 2.5 Å, O₂ at 2.8 Å", "RuAl ends, before relaxing and in one cell of its face, in Ru, Al at 1.5 Å, Ru at 3.0 Å"], "other_endings": ["in the same DFT with RuAl ending in Al, Ru at 1.5 Å, Al at 3.0 Å, which ranks 0.08 J/m² behind: electron barrier 0.38 eV, hole barrier 2.82 eV, dipole −0.93 eV and work of separation 3.09 J/m², with a bare work function of 3.38 eV for RuAl and Al–O nearest across (its joined cell's furthest atom, of O, moved 3.07 Å; less sure, for charge in r²SCAN's own bands, states deep in a bare slab's gap, a rearranged joined cell and the start of a reaction or of mixing)", "another pair of endings ties with the first, in this ranking or in the potential's alone, so its values could have come first"], "bonding": "shortest distance across 1.82 Å (Ru–O, the film's atom first); contacts within 1.17 times their covalent radii and 0.7 Å of both atoms' shortest: Ru–O 14.0 per nm² at 1.82–2.27 Å", "structure": {"cell_A": [[9.527, 0.0, 0.0], [0.0, 9.726, 0.0], [0.0, 0.0, 48.0]], "symbols": "O O Ba Ba Ni Ni O O O O O O Ba Ba Ni Ni O O O O O O Ba Ba Ni Ni O O O O O O Ba Ba Ni Ni O O O O O O Ba Ba Ni Ni O O O O O O Ba Ba Ni Ni O O O O O O Ba Ba Ni Ni O O O O O O Ba Ba Ni Ni O O O O O O Ba Ba Ni Ni O O O O O O Ba Ba Ni Ni O O O O O O Ba Ba Ni Ni O O O O O O Ba Ba Ni Ni O O O O O O Ba Ba Ni Ni O O O O O O Ba Ba Ni Ni O O O O O O Ba Ba Ni Ni O O O O O O Ba Ba Ni Ni O O O O Al Ru Al Ru Al Ru Al Ru Al Ru Al Ru Al Ru Al Ru Al Ru Al Ru Al Ru Al Ru Al Ru Al Ru Al Ru Al Ru Al Ru Al Ru Al Ru Al Ru Al Ru Al Ru Al Ru Al Ru Al Ru Al Ru Al Ru Al Ru Al Ru Al Ru Al Ru Al Ru Al Ru Al Ru Al Ru Al Ru Al Ru Al Ru Al Ru Al Ru", "substrate_atoms": 160, "positions_from_the_learned_potential_A": [[1.18, 9.01, 7.12], [3.56, 0.71, 7.12], [1.19, 6.75, 8.36], [3.56, 2.98, 8.36], [2.37, 0.0, 8.29], [9.51, 0.0, 8.29], [3.56, 8.26, 8.33], [1.18, 1.46, 8.33], [3.56, 0.74, 9.59], [1.18, 8.98, 9.59], [1.19, 4.15, 9.69], [3.57, 5.58, 9.69], [1.18, 1.58, 11.11], [3.57, 8.14, 11.11], [2.38, 4.86, 10.97], [0.0, 4.86, 10.97], [3.57, 3.42, 10.99], [1.19, 6.31, 10.99], [3.57, 5.57, 12.22], [1.19, 4.16, 12.22], [1.19, 9.01, 12.65], [3.57, 0.72, 12.65], [1.19, 6.48, 13.9], [3.57, 3.24, 13.9], [2.38, 0.0, 13.9], [0.0, 0.0, 13.9], [3.57, 8.28, 13.9], [1.19, 1.44, 13.9], [3.57, 0.72, 15.15], [1.19, 9.01, 15.15], [1.19, 4.14, 15.46], [3.57, 5.58, 15.46], [1.19, 1.62, 16.7], [3.57, 8.11, 16.7], [2.38, 4.86, 16.7], [0.0, 4.86, 16.7], [3.57, 3.42, 16.7], [1.19, 6.31, 16.7], [3.57, 5.58, 17.95], [1.19, 4.14, 17.95], [1.19, 9.01, 18.26], [3.57, 0.72, 18.26], [1.19, 6.48, 19.51], [3.57, 3.24, 19.51], [2.38, 0.0, 19.51], [0.0, 0.0, 19.51], [3.57, 8.28, 19.51], [1.19, 1.44, 19.51], [3.57, 0.72, 20.76], [1.19, 9.01, 20.76], [1.19, 4.14, 21.07], [3.57, 5.58, 21.07], [1.19, 1.62, 22.32], [3.57, 8.11, 22.32], [2.38, 4.86, 22.32], [0.0, 4.86, 22.32], [3.57, 3.42, 22.32], [1.19, 6.31, 22.32], [3.57, 5.58, 23.57], [1.19, 4.14, 23.57], [1.18, 8.99, 23.96], [3.55, 0.72, 23.96], [1.19, 6.43, 25.05], [3.57, 3.27, 25.07], [2.37, 9.72, 25.2], [9.51, 9.7, 25.21], [3.57, 8.28, 25.18], [1.18, 1.43, 25.19], [3.56, 0.75, 26.48], [1.18, 8.94, 26.48], [1.01, 4.12, 26.71], [3.34, 5.56, 26.78], [1.12, 1.58, 27.84], [3.51, 8.11, 27.87], [2.19, 4.75, 27.99], [9.32, 4.69, 27.97], [3.39, 0.79, 29.6], [1.18, 7.37, 29.64], [3.33, 5.54, 29.3], [1.01, 3.89, 29.1], [5.94, 9.01, 7.12], [8.32, 0.71, 7.12], [5.96, 6.75, 8.36], [8.32, 2.98, 8.36], [7.13, 0.0, 8.29], [4.75, 0.0, 8.29], [8.32, 8.26, 8.33], [5.94, 1.46, 8.33], [8.32, 0.74, 9.59], [5.94, 8.98, 9.59], [5.96, 4.15, 9.69], [8.34, 5.58, 9.69], [5.95, 1.58, 11.11], [8.34, 8.14, 11.11], [7.15, 4.86, 10.97], [4.76, 4.86, 10.97], [8.34, 3.42, 10.99], [5.96, 6.31, 10.99], [8.34, 5.57, 12.22], [5.96, 4.16, 12.22], [5.95, 9.01, 12.65], [8.34, 0.72, 12.65], [5.95, 6.48, 13.9], [8.34, 3.24, 13.9], [7.15, 0.0, 13.9], [4.76, 0.0, 13.9], [8.34, 8.28, 13.9], [5.95, 1.44, 13.9], [8.34, 0.72, 15.15], [5.95, 9.01, 15.15], [5.95, 4.14, 15.46], [8.34, 5.58, 15.46], [5.95, 1.62, 16.7], [8.34, 8.11, 16.7], [7.15, 4.86, 16.7], [4.76, 4.86, 16.7], [8.34, 3.42, 16.7], [5.95, 6.31, 16.7], [8.34, 5.58, 17.95], [5.95, 4.14, 17.95], [5.95, 9.01, 18.26], [8.34, 0.72, 18.26], [5.95, 6.48, 19.51], [8.34, 3.24, 19.51], [7.15, 0.0, 19.51], [4.76, 0.0, 19.51], [8.34, 8.28, 19.51], [5.95, 1.44, 19.51], [8.34, 0.72, 20.76], [5.95, 9.01, 20.76], [5.95, 4.14, 21.07], [8.34, 5.58, 21.07], [5.95, 1.62, 22.32], [8.34, 8.11, 22.32], [7.15, 4.86, 22.32], [4.76, 4.86, 22.32], [8.34, 3.42, 22.32], [5.95, 6.31, 22.32], [8.34, 5.58, 23.57], [5.95, 4.14, 23.57], [5.94, 9.01, 23.95], [8.34, 0.71, 23.96], [5.93, 6.46, 25.05], [8.33, 3.27, 25.02], [7.14, 9.72, 25.2], [4.75, 0.0, 25.19], [8.32, 8.27, 25.2], [5.95, 1.45, 25.21], [8.32, 0.73, 26.48], [5.94, 8.98, 26.45], [5.73, 4.19, 26.83], [8.15, 5.47, 26.77], [6.01, 1.55, 27.91], [8.27, 7.98, 27.9], [6.94, 4.89, 28.01], [4.57, 4.96, 28.02], [8.32, 0.77, 29.45], [5.9, 8.2, 29.07], [8.25, 5.57, 29.29], [5.73, 4.24, 29.35], [4.93, 6.17, 40.88], [5.88, 8.12, 39.67], [4.93, 6.17, 38.11], [5.88, 8.12, 36.69], [4.94, 6.16, 35.24], [5.9, 8.1, 33.77], [4.98, 6.17, 32.29], [5.76, 8.16, 30.87], [5.88, 3.26, 40.88], [6.84, 5.2, 39.67], [5.88, 3.25, 38.11], [6.84, 5.2, 36.69], [5.87, 3.27, 35.23], [6.85, 5.21, 33.75], [5.93, 3.21, 32.3], [6.95, 5.09, 30.83], [6.83, 0.34, 40.88], [7.79, 2.28, 39.67], [6.84, 0.34, 38.11], [7.79, 2.28, 36.69], [6.82, 0.33, 35.23], [7.76, 2.27, 33.8], [6.83, 0.32, 32.3], [7.87, 2.07, 30.85], [2.07, 5.2, 40.88], [3.02, 7.14, 39.67], [2.07, 5.2, 38.11], [3.02, 7.14, 36.69], [2.08, 5.21, 35.25], [3.04, 7.11, 33.78], [2.04, 5.2, 32.35], [2.78, 7.03, 30.79], [3.02, 2.28, 40.88], [3.98, 4.22, 39.67], [3.03, 2.28, 38.11], [3.98, 4.22, 36.69], [3.04, 2.29, 35.24], [4.0, 4.24, 33.74], [2.99, 2.41, 32.29], [4.11, 4.4, 30.79], [3.98, 9.09, 40.88], [4.93, 1.31, 39.67], [3.98, 9.09, 38.11], [4.93, 1.31, 36.69], [3.98, 9.09, 35.24], [4.91, 1.31, 33.73], [3.93, 8.99, 32.36], [4.74, 1.24, 30.94], [8.74, 4.23, 40.88], [0.17, 6.17, 39.67], [8.74, 4.23, 38.11], [0.17, 6.17, 36.69], [8.72, 4.23, 35.25], [0.14, 6.16, 33.76], [8.72, 4.15, 32.36], [0.07, 6.26, 30.84], [0.17, 1.31, 40.88], [1.12, 3.25, 39.67], [0.17, 1.31, 38.11], [1.12, 3.25, 36.69], [0.17, 1.3, 35.25], [1.13, 3.29, 33.84], [0.2, 1.46, 32.44], [1.08, 3.4, 30.95], [1.12, 8.12, 40.88], [2.07, 0.33, 39.67], [1.12, 8.12, 38.11], [2.07, 0.33, 36.69], [1.12, 8.12, 35.24], [2.09, 0.35, 33.77], [1.14, 8.06, 32.47], [2.04, 0.29, 30.91], [7.79, 7.15, 40.88], [8.74, 9.09, 39.67], [7.79, 7.14, 38.11], [8.74, 9.09, 36.69], [7.8, 7.16, 35.23], [8.74, 9.11, 33.72], [7.76, 7.23, 32.23], [9.17, 9.44, 30.82]], "relaxed_positions_A": [[1.18, 9.01, 7.12], [3.56, 0.71, 7.12], [1.19, 6.75, 8.36], [3.56, 2.98, 8.36], [2.37, 0.0, 8.29], [9.51, 0.0, 8.29], [3.56, 8.26, 8.33], [1.18, 1.46, 8.33], [3.56, 0.74, 9.59], [1.18, 8.98, 9.59], [1.19, 4.15, 9.69], [3.57, 5.58, 9.69], [1.18, 1.58, 11.11], [3.57, 8.14, 11.11], [2.38, 4.86, 10.97], [0.0, 4.86, 10.97], [3.57, 3.42, 10.99], [1.19, 6.31, 10.99], [3.57, 5.57, 12.22], [1.19, 4.16, 12.22], [1.19, 9.01, 12.65], [3.57, 0.72, 12.65], [1.19, 6.48, 13.9], [3.57, 3.24, 13.9], [2.38, 0.0, 13.9], [0.0, 0.0, 13.9], [3.57, 8.28, 13.9], [1.19, 1.44, 13.9], [3.57, 0.72, 15.15], [1.19, 9.01, 15.15], [1.19, 4.14, 15.46], [3.57, 5.58, 15.46], [1.19, 1.62, 16.7], [3.57, 8.11, 16.7], [2.38, 4.86, 16.7], [0.0, 4.86, 16.7], [3.57, 3.42, 16.7], [1.19, 6.31, 16.7], [3.57, 5.58, 17.95], [1.19, 4.14, 17.95], [1.19, 9.01, 18.26], [3.57, 0.72, 18.26], [1.19, 6.48, 19.51], [3.57, 3.24, 19.51], [2.38, 0.0, 19.51], [0.0, 0.0, 19.51], [3.57, 8.28, 19.51], [1.19, 1.44, 19.51], [3.57, 0.72, 20.76], [1.19, 9.01, 20.76], [1.19, 4.14, 21.07], [3.57, 5.58, 21.07], [1.19, 1.62, 22.32], [3.57, 8.11, 22.32], [2.38, 4.86, 22.32], [0.0, 4.86, 22.32], [3.57, 3.42, 22.32], [1.19, 6.31, 22.32], [3.57, 5.58, 23.57], [1.19, 4.14, 23.57], [1.18, 9.01, 23.93], [3.54, 0.72, 23.9], [1.17, 6.48, 25.07], [3.61, 3.27, 25.08], [2.37, 9.73, 25.16], [9.51, 9.74, 25.16], [3.55, 8.28, 25.15], [1.18, 1.45, 25.15], [3.58, 0.73, 26.41], [1.18, 9.0, 26.45], [1.51, 4.26, 26.67], [4.03, 5.45, 26.82], [1.17, 1.73, 27.82], [3.63, 8.08, 27.85], [2.74, 4.8, 27.97], [9.84, 4.98, 27.91], [3.3, 1.01, 29.47], [1.65, 7.26, 29.63], [3.94, 5.38, 29.25], [1.43, 4.15, 29.08], [5.94, 9.01, 7.12], [8.32, 0.71, 7.12], [5.96, 6.75, 8.36], [8.32, 2.98, 8.36], [7.13, 0.0, 8.29], [4.75, 0.0, 8.29], [8.32, 8.26, 8.33], [5.94, 1.46, 8.33], [8.32, 0.74, 9.59], [5.94, 8.98, 9.59], [5.96, 4.15, 9.69], [8.34, 5.58, 9.69], [5.95, 1.58, 11.11], [8.34, 8.14, 11.11], [7.15, 4.86, 10.97], [4.76, 4.86, 10.97], [8.34, 3.42, 10.99], [5.96, 6.31, 10.99], [8.34, 5.57, 12.22], [5.96, 4.16, 12.22], [5.95, 9.01, 12.65], [8.34, 0.72, 12.65], [5.95, 6.48, 13.9], [8.34, 3.24, 13.9], [7.15, 0.0, 13.9], [4.76, 0.0, 13.9], [8.34, 8.28, 13.9], [5.95, 1.44, 13.9], [8.34, 0.72, 15.15], [5.95, 9.01, 15.15], [5.95, 4.14, 15.46], [8.34, 5.58, 15.46], [5.95, 1.62, 16.7], [8.34, 8.11, 16.7], [7.15, 4.86, 16.7], [4.76, 4.86, 16.7], [8.34, 3.42, 16.7], [5.95, 6.31, 16.7], [8.34, 5.58, 17.95], [5.95, 4.14, 17.95], [5.95, 9.01, 18.26], [8.34, 0.72, 18.26], [5.95, 6.48, 19.51], [8.34, 3.24, 19.51], [7.15, 0.0, 19.51], [4.76, 0.0, 19.51], [8.34, 8.28, 19.51], [5.95, 1.44, 19.51], [8.34, 0.72, 20.76], [5.95, 9.01, 20.76], [5.95, 4.14, 21.07], [8.34, 5.58, 21.07], [5.95, 1.62, 22.32], [8.34, 8.11, 22.32], [7.15, 4.86, 22.32], [4.76, 4.86, 22.32], [8.34, 3.42, 22.32], [5.95, 6.31, 22.32], [8.34, 5.58, 23.57], [5.95, 4.14, 23.57], [5.94, 9.0, 23.87], [8.34, 0.73, 23.89], [6.02, 6.43, 25.11], [8.35, 3.27, 25.08], [7.13, 9.73, 25.12], [4.75, -0.01, 25.12], [8.32, 8.3, 25.16], [5.93, 1.43, 25.13], [8.31, 0.76, 26.4], [5.95, 8.98, 26.35], [6.35, 4.08, 26.8], [8.63, 5.64, 26.69], [5.98, 1.49, 27.91], [8.35, 8.17, 27.94], [7.54, 4.87, 27.94], [5.18, 4.71, 28.06], [8.26, 1.26, 29.33], [5.98, 8.67, 29.03], [8.66, 5.82, 29.19], [6.61, 4.05, 29.31], [4.93, 6.61, 40.87], [5.88, 8.55, 39.66], [4.93, 6.61, 38.09], [5.88, 8.55, 36.68], [4.97, 6.62, 35.2], [5.93, 8.54, 33.67], [5.06, 6.49, 32.22], [5.59, 8.55, 30.81], [5.88, 3.69, 40.87], [6.84, 5.63, 39.66], [5.89, 3.69, 38.09], [6.84, 5.63, 36.68], [5.89, 3.71, 35.24], [6.9, 5.66, 33.68], [5.97, 3.67, 32.36], [7.15, 5.39, 30.78], [6.84, 0.77, 40.87], [7.79, 2.71, 39.66], [6.84, 0.77, 38.09], [7.79, 2.71, 36.68], [6.82, 0.75, 35.22], [7.76, 2.7, 33.78], [6.69, 0.83, 32.18], [7.8, 2.69, 30.68], [2.07, 5.63, 40.87], [3.03, 7.58, 39.66], [2.07, 5.63, 38.09], [3.03, 7.58, 36.68], [2.09, 5.67, 35.24], [3.05, 7.54, 33.73], [2.1, 5.55, 32.34], [2.97, 7.55, 30.97], [3.03, 2.72, 40.87], [3.98, 4.66, 39.66], [3.03, 2.72, 38.09], [3.98, 4.66, 36.68], [3.05, 2.71, 35.27], [4.02, 4.67, 33.73], [2.93, 2.7, 32.56], [4.04, 4.28, 30.87], [3.98, 9.53, 40.87], [4.93, 1.74, 39.66], [3.98, 9.52, 38.09], [4.93, 1.74, 36.68], [4.0, 9.49, 35.22], [4.93, 1.74, 33.76], [3.92, 9.55, 32.41], [4.47, 1.87, 30.84], [8.74, 4.66, 40.87], [0.17, 6.6, 39.66], [8.74, 4.66, 38.09], [0.17, 6.6, 36.68], [8.71, 4.68, 35.24], [0.17, 6.59, 33.69], [8.84, 4.55, 32.32], [0.25, 6.56, 30.83], [0.17, 1.74, 40.87], [1.12, 3.69, 39.66], [0.17, 1.74, 38.09], [1.12, 3.69, 36.68], [0.14, 1.72, 35.27], [1.12, 3.73, 33.85], [0.13, 1.89, 32.52], [1.27, 3.58, 30.91], [1.12, 8.55, 40.87], [2.07, 0.77, 39.66], [1.12, 8.55, 38.09], [2.07, 0.77, 36.68], [1.1, 8.52, 35.22], [2.04, 0.74, 33.82], [1.11, 8.54, 32.39], [1.94, 0.9, 30.93], [7.79, 7.58, 40.87], [8.74, 9.52, 39.66], [7.79, 7.58, 38.09], [8.74, 9.52, 36.68], [7.81, 7.59, 35.21], [8.68, 9.54, 33.67], [7.8, 7.69, 32.1], [9.06, 10.04, 30.83]], "largest_force_eV_per_A": 0.067}, "notes_on_the_results": {"warnings": ["Alone, the slab of BaNiO₃ has states deep in its gap, as a face that isn't fully reconstructed does. Its bare levels, the dipole and the work may therefore be far from a real surface's, and so may the line-up where the crystals hardly bond.", "The Fermi level has reached r²SCAN's own conduction band, whose carriers hold it back, so the barriers are less sure. The edges are read just behind the relaxed atoms.", "The joined cell has rearranged, moving an atom of O in BaNiO₃ by 2.9 Å, and another search could end elsewhere.", "The crystals have begun to react or mix, and the values include that. These atoms have lost at least half of their shortest bonds to their own crystal, and are bonded to the other: 4 O of BaNiO₃ (from Ni to Ru)."]}, "run_times": ["structure search with the learned potential PET-MAD and D3 (240 atoms): 610 s on 16 vCPUs (AMD EPYC).", "r²SCAN+rVV10 potentials and edges of a bulk crystal in our DFT code (10 atoms): 5 s on 16 vCPUs (AMD EPYC).", "HSE06 band edges of a bulk crystal in our DFT code (10 atoms): 9 s on 16 vCPUs (AMD EPYC).", "r²SCAN+rVV10 relaxation of a slab in our DFT code, 6 runs (80 to 240 atoms): 72 to 3,710 s each on 16 vCPUs (AMD EPYC).", "r²SCAN+rVV10 single point of a slab in our DFT code, 2 runs (240 atoms): 514 to 639 s each on 60 vCPUs (AMD EPYC, Intel Xeon).", "r²SCAN+rVV10 single point of a slab in our DFT code, 3 runs (80 to 160 atoms): 63 to 292 s each on 16 vCPUs (AMD EPYC, Intel Xeon)."]}